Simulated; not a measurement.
{"series": "Adsorption of AlCl3 on monoclinic HfO₂(-111), beyond DFT", "what_changes": "how the surface is ended", "about": "These values are gathered from the members' own records, and the series may have further members that aren't given here. A pair of members is compared in the methods that have both. The methods disagree on it if two put it in opposite orders, each by more than any stated margin, and it's otherwise too close to tell if one is within that margin. Signs are counted likewise. A percentage is null where the mean size is within the margin. Agreement between methods doesn't show that they're right.", "quantities": [{"quantity": "adsorption energy, in eV", "methods_and_checks": ["Plane-wave PAW DFT, with one adsorbate in a periodic slab's cell. A learned potential proposed the poses, r²SCAN+rVV10 relaxed the best, and the other functionals took its lowest structure, which they relaxed again on metals and left as it was elsewhere, so another form may be lower in them. Each value is for the lowest structure found in which the adsorbate stays whole, counted from the clean slab and the free adsorbate, and is negative for binding. A member that reacted in every start, or in effect in its lowest structure, is missing. Reactions weren't searched for and no barrier was calculated, so a member with no remark on a lower product may be only metastable too. Members can also differ in their cell, as each one's coverage shows, and unlike surfaces in their slab's thickness and in how fully they're ended. The methods beyond DFT are single points on r²SCAN+rVV10's structures. The RPA takes the whole slab and PBEsol's orbitals, and rSE adds renormalised single excitations. A CCSD(T)-corrected value is RPA+rSE's on the slab, or failing that r²SCAN+rVV10's, plus CCSD(T)'s difference from it on a capped cluster."], "members": [{"member": "bare monoclinic HfO₂(-111)", "note": "0.8 per nm²; Al bonded to the surface's O at 1.74 Å; counted from the monomer, though its vapour can be largely dimers; in r²SCAN+rVV10 its class is unchecked against measurements; in RPA+rSE its class is unchecked against measurements", "RPA+rSE": -3.49, "RPA": -3.37, "r²SCAN+rVV10": -3.6, "rev-vdW-DF2": -3.15, "RPBE-D3": -2.93, "HSE06-D3": -3.79, "ωB97M-V": -3.7}, {"member": "chlorinated monoclinic HfO₂(-111), with 2.3 terminal Cl and 6.9 bridging Cl per nm²", "note": "0.8 per nm²; Al bonded to the surface's Cl at 2.33 Å; counted from the monomer, though its vapour can be largely dimers; in r²SCAN+rVV10 its class is unchecked against measurements; in RPA+rSE its class is unchecked against measurements", "RPA+rSE": -0.99, "RPA": -0.87, "r²SCAN+rVV10": -1.0, "rev-vdW-DF2": -0.88, "RPBE-D3": -0.85, "HSE06-D3": -1.19, "ωB97M-V": -1.05}, {"member": "fluorinated monoclinic HfO₂(-111), with 18.3 F per nm²", "note": "0.8 per nm²; Cl bonded to the surface's Hf at 2.58 Å, with 2 Hf–O and 2 Hf–F bonds of the slab opened; counted from a metastable form of the clean slab; counted from the monomer, though its vapour can be largely dimers; in r²SCAN+rVV10 its class is unchecked against measurements; in RPA+rSE its class is unchecked against measurements", "RPA+rSE": -1.44, "RPA": -1.43, "r²SCAN+rVV10": -1.54, "rev-vdW-DF2": -1.32, "RPBE-D3": -1.22, "HSE06-D3": -1.62, "ωB97M-V": -1.67}, {"member": "hydroxylated monoclinic HfO₂(-111), with 2.3 terminal OH and 2.3 bridging OH per nm²", "note": "0.8 per nm²; Cl bonded to the surface's Hf at 2.62 Å; counted from the monomer, though its vapour can be largely dimers; in r²SCAN+rVV10 its class is unchecked against measurements; in RPA+rSE its class is unchecked against measurements", "RPA+rSE": -3.18, "RPA": -3.14, "r²SCAN+rVV10": -3.42, "rev-vdW-DF2": -2.95, "RPBE-D3": -2.66, "HSE06-D3": -3.66, "ωB97M-V": -3.44}, {"member": "hydroxylated monoclinic HfO₂(-111), with 2.3 terminal OH, 2.3 bridging OH and 2.3 H₂O per nm²", "note": "0.8 per nm²; Cl bonded to the surface's Hf at 2.69 Å, hydrogen-bonded, with 1 Hf–O bond of the slab opened, in effect a displacement, in which a water molecule of the slab has moved to another metal atom; counted from the monomer, though its vapour can be largely dimers; in r²SCAN+rVV10 its class is unchecked against measurements; its own record has a doubt; in RPA+rSE its class is unchecked against measurements", "RPA+rSE": -3.19, "RPA": -3.12, "r²SCAN+rVV10": -3.46, "rev-vdW-DF2": -2.94, "RPBE-D3": -2.59, "HSE06-D3": -3.66, "ωB97M-V": -3.45}], "agreement": {"margin": 0.05, "all methods": {"on_each_member's_sign": {"agree": 5, "disagree": 0}, "on_each_pair's_order": {"agree": 9, "disagree": 0, "too_close_to_tell": 1}}, "RPA against RPA+rSE": {"on_each_member's_sign": {"agree": 5, "disagree": 0}, "on_each_pair's_order": {"agree": 9, "disagree": 0, "too_close_to_tell": 1}, "mean_difference": 0.072, "mean_absolute_difference_as_percent_of_the_mean_size": 2.9, "mean_absolute_difference_in_changes_between_members_as_percent_of_their_mean_size": 4.4}, "r²SCAN+rVV10 against RPA+rSE": {"on_each_member's_sign": {"agree": 5, "disagree": 0}, "on_each_pair's_order": {"agree": 9, "disagree": 0, "too_close_to_tell": 1}, "mean_difference": -0.146, "mean_absolute_difference_as_percent_of_the_mean_size": 5.9, "mean_absolute_difference_in_changes_between_members_as_percent_of_their_mean_size": 9.8}, "rev-vdW-DF2 against RPA+rSE": {"on_each_member's_sign": {"agree": 5, "disagree": 0}, "on_each_pair's_order": {"agree": 9, "disagree": 0, "too_close_to_tell": 1}, "mean_difference": 0.21, "mean_absolute_difference_as_percent_of_the_mean_size": 8.5, "mean_absolute_difference_in_changes_between_members_as_percent_of_their_mean_size": 8.7}, "RPBE-D3 against RPA+rSE": {"on_each_member's_sign": {"agree": 5, "disagree": 0}, "on_each_pair's_order": {"agree": 9, "disagree": 0, "too_close_to_tell": 1}, "mean_difference": 0.408, "mean_absolute_difference_as_percent_of_the_mean_size": 16.6, "mean_absolute_difference_in_changes_between_members_as_percent_of_their_mean_size": 18.7}, "HSE06-D3 against RPA+rSE": {"on_each_member's_sign": {"agree": 5, "disagree": 0}, "on_each_pair's_order": {"agree": 9, "disagree": 0, "too_close_to_tell": 1}, "mean_difference": -0.326, "mean_absolute_difference_as_percent_of_the_mean_size": 13.3, "mean_absolute_difference_in_changes_between_members_as_percent_of_their_mean_size": 12.9}, "ωB97M-V against RPA+rSE": {"on_each_member's_sign": {"agree": 5, "disagree": 0}, "on_each_pair's_order": {"agree": 9, "disagree": 0, "too_close_to_tell": 1}, "mean_difference": -0.204, "mean_absolute_difference_as_percent_of_the_mean_size": 8.3, "mean_absolute_difference_in_changes_between_members_as_percent_of_their_mean_size": 6.7}}}]}